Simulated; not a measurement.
{"formula": "Y6Si5", "space_group": "Ibam", "property": "electron–phonon coupling and superconductivity", "method": {"name": "An attempt at harmonic phonons and their coupling to the electrons by linear response in r²SCAN, without spin–orbit coupling", "program": "dft", "known_error": "In our tests, several metals that have been made had an imaginary phonon in PBEsol, and of the 48 that didn't, three had one in r²SCAN."}, "values": {"electron_phonon_coupling_lambda": null, "superconducting_temperature_K": null}, "structure": {"cell": {"a": 8.696, "b": 19.178, "c": 6.286}, "sites": [["Y", "8g", 0, 0.3022, 0.25], ["Y", "8j", 0.1154, 0.1367, 0], ["Y", "8j", 0.2273, 0.4458, 0], ["Si", "4a", 0, 0, 0.25], ["Si", "8j", 0.0942, 0.5807, 0], ["Si", "8j", 0.1935, 0.7978, 0]], "relaxed_in": "r²SCAN", "starting_structure": "a guess, made by putting other elements into a known structure and scaling its cell"}, "ground_state": {"method": "r²SCAN", "program": "dft", "energy_above_hull_meV_per_atom": 116, "magnetic_order": "none"}, "notes_on_the_results": {"notes": ["No value is given. In r²SCAN it has an imaginary harmonic phonon, of 16.7i meV at q = (0.33, 1, 0) in the reciprocal axes of the cell that is given. The crystal may distort, or be held by its atoms' own motion, or the functional may be wrong. In that phonon, Si has 95% of the atoms' mean square displacement. That displacement is 93% along c. Of the mean square motion between Si and its nearest neighbours (Y and Si), 58% is along the bonds and the rest across them."]}, "run_times": {"this_property": ["r²SCAN single point (22 atoms, 24 k-points): 13 s on 4 vCPUs (Intel Xeon).", "r²SCAN single point (22 atoms, 200 k-points): 20 s on 16 vCPUs (Intel Xeon).", "r²SCAN relaxation (22 atoms, 72 k-points, 2 steps): 13 s on 16 vCPUs (Intel Xeon).", "r²SCAN DFPT electron–phonon coupling with its ground state, Boltzmann resistivity and Eliashberg equations, stopped early after an imaginary phonon (22 atoms, 72 k-points, 9-point q-mesh): 10 min on 60 vCPUs (Intel Xeon).", "Together these used 10 vCPU-hours."]}}